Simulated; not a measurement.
{"material": "P-4m2 AlGaAs₂(100) [zincblende (110)] on I-42d CuInSe₂(110)", "family": "junctions of semiconductors and insulators", "design": {"substrate": "CuInSe2", "film": "AlGaAs2", "fit": 1}, "method": "One abrupt interface between two stoichiometric slabs in vacuum, at 0 K, with the film strained to the substrate. Indices are on the axes of each space group's standard setting. Each crystal was relaxed beforehand in r²SCAN+rVV10 in VASP. The learned potential PET-MAD ranked its faces and endings, and with D3 chose the arrangement, and but for magnetic metals and some other magnets set the film's thinning and inner displacements and each slab's far face, which DFT holds as they are. r²SCAN+rVV10 in our DFT code (PAW, 480 eV, dipole correction) relaxed up to 6 Å on each side of the interface, and the same atoms of each slab alone, for up to three pairs of endings. The values are those of the pair with the highest work of separation less the cost of its two cuts, which is the potential's less what the bare slabs gain in DFT. Band edges are those of the unstrained bulk crystals in HSE06, plus any spin–orbit shift from r²SCAN in VASP, lined up by the atoms' potentials in each slab's middle, and followed to the interface along any field there.", "check_against_measurements": {"summary": "The valence offsets were compared with published measurements on 103 pairs, whatever face was measured, and the conduction offsets on 40, many of them derived from measured gaps. They were 0.91 and 0.93 eV off (root mean square). Half of the valence offsets were within 0.38 eV, but 19 missed by over 1 eV, and the worst by 3.9 eV. Sorted afterwards, those with a face that is said to be made neutral by a partly filled plane, or with a warning of a field, did no better than predicting no change, and those with a gap of over 6 eV were about 1.2 eV off. The work and the dipole are unchecked. About a fifth of the library was added after this comparison: most of its magnets, ordered alloys and semimetals, every crystal of over 24 atoms, and those with Pr, Nd or a noble gas.", "properties": {"valence offset": {"bar": "missed, with a mean error in a change of 0.92 eV, against a bar of 0.35 and 1.76 for predicting no change", "least_change_taken_as_resolved": "0.95 eV"}, "conduction offset": {"bar": "missed, with a mean error in a change of 0.70 eV, against a bar of 0.35 and 1.42 for predicting no change", "least_change_taken_as_resolved": "0.95 eV"}}}, "known_limit": "Our DFT code often warns that a k-mesh, which is shifted off Γ, lacks the crystal's symmetry. For 107 bulk crystals with that warning, the HSE06 gaps were within 0.1 eV of VASP's. Its effect on the slabs is untested.", "warnings": ["Under this face, AlGaAs₂'s ordered cell has planes with unlike shares of Ga and Al, where a random alloy's are alike. So its bare levels and the values belong to this ordering and ending, and needn't be the alloy's.", "AlGaAs₂ is a small ordered cell, which stands for a crystal whose mixed atoms are usually disordered. Its gap and band edges may differ from a random one's by a few tenths of an eV.", "Nothing tests how far the two crystals would react in time, or whether this interface could be grown. Other faces, endings or oxygen contents can give very different values."], "caution": "Some of these results are doubtful; see the notes after them.", "substrate": {"formula": "CuInSe2", "space_group": "I-42d", "lattice_lengths_A": [5.786, 5.786, 11.613], "face": "(110)", "cells_in_the_ending": 1, "outer_planes_before_relaxing": "CuInSe₂, CuInSe₂ at 2.2 Å", "on_the_relaxed_bare_face": "each element's outermost atom lies at a depth of 0.0 Å for Se, 0.9 Å for In and 0.9 Å for Cu", "hse06_gap_eV": 0.74, "r2scan_rvv10_gap_without_spin_orbit_coupling_eV": 0.03, "spin_orbit_coupling_included": true, "bare_ionisation_energy_eV": 5.55, "bare_electron_affinity_eV": 4.81}, "film": {"formula": "AlGaAs2", "space_group": "P-4m2", "lattice_lengths_A": [3.996, 3.996, 5.672], "face": "(100)", "cells_in_the_ending": 1, "outer_planes_before_relaxing": "AlAs, GaAs at 2.0 Å", "on_the_relaxed_bare_face": "each element's outermost atom lies at a depth of 0.0 Å for As, 0.6 Å for Al and 2.1 Å for Ga", "note": "The lattice lengths are the unstrained crystal's, and the bare levels the strained film's.", "hse06_gap_eV": 1.75, "r2scan_rvv10_gap_without_spin_orbit_coupling_eV": 1.46, "spin_orbit_coupling_included": true, "bare_ionisation_energy_eV": 5.49, "bare_electron_affinity_eV": 3.74}, "fit": "2 cells of AlGaAs₂(100) on 1 of CuInSe₂(110), with [011] along [1-11], in 47.5 Å² and 92 atoms; the film is strained by +2.4% and +2.4% in the plane and −1.2% along its normal", "values": {"valence_offset_eV": 0.05, "conduction_offset_eV": 1.06, "work_of_separation_J_per_m2": 1.52, "shortest_distance_across_A": 2.35, "interface_dipole_eV": -0.0, "alignment": "between types I and II, as the two valence edges are nearly level"}, "standard_errors": {}, "definitions": {"valence_offset_eV": "The film's valence edge less the substrate's.", "conduction_offset_eV": "The film's conduction edge less the substrate's.", "work_of_separation_J_per_m2": "The energy to part the interface into two relaxed slabs, with the film still strained.", "shortest_distance_across_A": "The shortest distance between an atom of the substrate and one of the film.", "interface_dipole_eV": "How far joining raises the film's levels against the substrate's, from where a common vacuum level puts them."}, "search": ["the learned potential PET-MAD, with D3's dispersion, relaxed 48 placings of 2 pairs of endings, and has a work of separation of 1.51 J/m² for this one", "CuInSe₂ ends, before relaxing and in one cell of its face, in CuInSe₂, CuInSe₂ at 2.2 Å", "AlGaAs₂ ends, before relaxing and in one cell of its face, in AlAs, GaAs at 2.0 Å", "AlGaAs₂'s indices are on its ordered cell's axes, and its (100) is the (110) face of its parent zincblende"], "other_endings": ["in the same DFT with AlGaAs₂ ending in GaAs, AlAs at 2.0 Å, which ranks 0.21 J/m² behind: valence offset −0.09 eV, conduction offset +0.92 eV, dipole −0.03 eV and work of separation 1.31 J/m², with a bare ionisation energy of 5.61 eV for AlGaAs₂ and As–Cu nearest across (its joined cell's furthest atom, of Ga, moved 0.16 Å)"], "bonding": "shortest distance across 2.35 Å (As–Cu, the film's atom first); contacts within 1.17 times their covalent radii and 0.7 Å of both atoms' shortest: As–Cu 2.1 per nm² at 2.35 Å, Al–Se 4.2 per nm² at 2.44–2.48 Å, As–In 2.1 per nm² at 2.60 Å", "structure": {"cell_A": [[7.103, 0.0, 0.0], [-2.39, 6.689, 0.0], [0.0, 0.0, 57.6]], "symbols": "Se Cu In Se Se Cu In Se Se Cu In Se Se Cu In Se Se Cu In Se Se Cu In Se Se Cu In Se Se Cu In Se Se Cu In Se Se Cu In Se Se Cu In Se Ga As Al As Ga As Al As Ga As Al As Ga As Al As Ga As Al As Ga As Al As Ga As Al As Ga As Al As Ga As Al As Ga As Al As Ga As Al As Ga As Al As", "substrate_atoms": 44, "positions_from_the_learned_potential_A": [[4.72, 4.08, 6.68], [2.67, 3.07, 7.4], [-1.91, 6.52, 7.38], [2.55, 0.93, 6.51], [1.19, 4.34, 8.73], [3.31, 0.13, 8.62], [5.92, 3.27, 8.83], [5.73, 0.69, 8.96], [2.28, 0.76, 10.73], [4.7, 6.68, 10.83], [2.36, 3.38, 10.85], [4.8, 4.27, 10.98], [5.99, 0.94, 12.77], [-1.2, 3.34, 12.9], [3.55, -0.0, 12.9], [1.1, 4.08, 13.02], [4.65, 4.08, 14.82], [2.36, 3.34, 14.94], [0.0, 0.0, 14.94], [2.44, 0.94, 15.07], [1.24, 4.28, 16.87], [3.55, 0.0, 16.99], [5.91, 3.34, 16.99], [5.85, 0.74, 17.11], [2.29, 0.74, 18.91], [0.0, 0.0, 19.03], [2.36, 3.34, 19.03], [4.79, 4.28, 19.16], [5.99, 0.94, 20.96], [-1.2, 3.34, 21.08], [3.55, -0.0, 21.08], [1.1, 4.08, 21.2], [4.65, 4.09, 23.0], [2.37, 3.33, 23.11], [0.01, 0.01, 23.12], [2.45, 0.93, 23.26], [1.26, 4.29, 25.02], [3.56, 0.0, 25.2], [-1.16, 3.34, 25.14], [5.86, 0.74, 25.28], [2.35, 0.78, 27.14], [0.0, 0.18, 27.29], [2.24, 3.39, 27.28], [4.74, 4.38, 27.25], [-2.2, 6.62, 50.41], [2.32, 0.94, 51.09], [3.4, 0.18, 49.0], [5.73, 1.04, 48.91], [6.96, 0.17, 46.93], [2.22, 1.01, 46.96], [3.4, 0.18, 44.97], [5.74, 1.03, 44.97], [6.96, 0.19, 43.0], [2.21, 1.03, 43.0], [3.4, 0.18, 41.02], [5.74, 1.03, 41.02], [6.96, 0.19, 39.05], [2.21, 1.03, 39.05], [3.4, 0.18, 37.08], [5.74, 1.03, 37.08], [6.96, 0.19, 35.1], [2.21, 1.03, 35.1], [3.41, 0.19, 33.12], [5.75, 1.04, 33.13], [6.93, 0.21, 31.13], [2.2, 1.02, 31.14], [3.5, 0.2, 29.22], [5.82, 0.98, 29.09], [2.55, 3.28, 50.41], [4.67, 4.28, 51.09], [5.75, 3.53, 49.0], [0.98, 4.38, 48.91], [2.22, 3.52, 46.93], [4.58, 4.36, 46.96], [5.76, 3.52, 44.97], [0.99, 4.38, 44.97], [2.21, 3.53, 43.0], [4.57, 4.38, 43.0], [5.76, 3.52, 41.02], [0.99, 4.38, 41.02], [2.21, 3.53, 39.05], [4.57, 4.38, 39.05], [5.76, 3.52, 37.08], [0.99, 4.38, 37.08], [2.21, 3.53, 35.1], [4.57, 4.38, 35.1], [5.76, 3.52, 33.13], [0.99, 4.39, 33.15], [2.23, 3.51, 31.22], [4.56, 4.38, 31.15], [5.79, 3.41, 29.27], [0.97, 4.4, 29.3]], "relaxed_positions_A": [[4.72, 4.08, 6.68], [2.67, 3.07, 7.4], [-1.91, 6.52, 7.38], [2.55, 0.93, 6.51], [1.19, 4.34, 8.73], [3.31, 0.13, 8.62], [5.92, 3.27, 8.83], [5.73, 0.69, 8.96], [2.28, 0.76, 10.73], [4.7, 6.68, 10.83], [2.36, 3.38, 10.85], [4.8, 4.27, 10.98], [5.99, 0.94, 12.77], [-1.2, 3.34, 12.9], [3.55, 0.0, 12.9], [1.1, 4.08, 13.02], [4.65, 4.08, 14.82], [2.36, 3.34, 14.94], [0.0, 0.0, 14.94], [2.44, 0.94, 15.07], [1.24, 4.28, 16.87], [3.55, 0.0, 16.99], [5.91, 3.34, 16.99], [5.85, 0.74, 17.11], [2.29, 0.74, 18.91], [0.0, 0.0, 19.03], [2.36, 3.34, 19.03], [4.79, 4.28, 19.16], [5.99, 0.94, 20.96], [-1.2, 3.34, 21.08], [3.55, 0.0, 21.08], [1.1, 4.08, 21.2], [4.65, 4.09, 23.0], [2.37, 3.33, 23.11], [0.01, 0.01, 23.12], [2.45, 0.93, 23.26], [1.26, 4.3, 25.02], [3.56, 0.02, 25.2], [-1.16, 3.33, 25.13], [5.87, 0.74, 25.29], [2.34, 0.77, 27.14], [-0.01, 0.17, 27.31], [2.24, 3.38, 27.27], [4.73, 4.38, 27.25], [-2.21, 6.62, 50.43], [2.31, 0.93, 51.1], [3.39, 0.18, 49.02], [5.72, 1.03, 48.92], [6.96, 0.17, 46.94], [2.21, 1.01, 46.98], [3.4, 0.17, 44.99], [5.73, 1.03, 44.99], [6.95, 0.18, 43.02], [2.21, 1.03, 43.01], [3.4, 0.17, 41.04], [5.73, 1.03, 41.04], [6.95, 0.18, 39.07], [2.21, 1.03, 39.07], [3.4, 0.17, 37.09], [5.73, 1.03, 37.09], [6.95, 0.18, 35.12], [2.21, 1.03, 35.12], [3.41, 0.19, 33.13], [5.75, 1.03, 33.14], [6.93, 0.2, 31.14], [2.19, 1.02, 31.15], [3.49, 0.2, 29.21], [5.81, 0.98, 29.11], [2.54, 3.27, 50.43], [4.67, 4.28, 51.1], [5.74, 3.52, 49.02], [0.98, 4.38, 48.92], [2.21, 3.51, 46.94], [4.57, 4.35, 46.98], [5.75, 3.52, 44.99], [0.98, 4.37, 44.99], [2.21, 3.53, 43.02], [4.56, 4.37, 43.01], [5.75, 3.52, 41.04], [0.98, 4.37, 41.04], [2.21, 3.53, 39.07], [4.56, 4.37, 39.07], [5.75, 3.52, 37.09], [0.98, 4.37, 37.09], [2.21, 3.53, 35.12], [4.56, 4.37, 35.12], [5.76, 3.52, 33.14], [1.0, 4.38, 33.16], [2.23, 3.5, 31.22], [4.55, 4.39, 31.16], [5.79, 3.41, 29.27], [0.97, 4.39, 29.29]], "largest_force_eV_per_A": 0.012}, "notes_on_the_results": {"warnings": ["r²SCAN all but closes CuInSe₂'s gap, so its edges are less sure."]}, "run_times": ["structure search with the learned potential PET-MAD and D3 (92 atoms): 177 s on 16 vCPUs (AMD EPYC).", "r²SCAN+rVV10 potentials and edges of a bulk crystal in our DFT code, 2 runs (4 to 8 atoms): 7 to 10 s each on 16 vCPUs (AMD EPYC, Intel Xeon).", "HSE06 band edges of a bulk crystal in our DFT code, 2 runs (4 to 8 atoms): 9 to 13 s each on 16 vCPUs (AMD EPYC).", "r²SCAN+rVV10 relaxation of a slab in our DFT code, 5 runs (44 to 92 atoms): 74 to 475 s each on 16 vCPUs (AMD EPYC, Intel Xeon).", "r²SCAN+rVV10 single point of a slab in our DFT code, 5 runs (44 to 92 atoms): 36 to 208 s each on 16 vCPUs (AMD EPYC)."]}